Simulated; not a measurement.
{"formula": "Ca3Ir2B", "space_group": "C2/c", "property": "orbital make-up of the electronic states", "method": {"name": "r²SCAN, with Löwdin's projections of the states", "program": "our DFT code", "known_error": "In our tests on 61 crystals, our DFT code and VASP agreed within 0.05 eV on a centre and 1 point on a share nine times in ten, but another choice of orbitals often changes a share by 10 to 60% of itself, and typically moves a centre by 0.1 eV, or by 0.3 for an early metal's d and 0.7 for a metal's p."}, "notes": ["Our DFT code projects the states on free atoms' orbitals, made orthogonal by Löwdin's method, and our own script averages over energy, so counts and shares are approximate.", "A shell's centre is the mean energy of the middle 80% of its filled states, over all its element's atoms, and its marks are the means around their 10% and 90% points. Its count includes its share of the bonds, so a formally empty shell has one too.", "Energies are from the Fermi level, and states are counted down to −12 eV, or −17 for B 2p. A shell may have gaps between its marks, so its centre is a mean and needn't be a level. Weight in a distant band can pull a mark far out, and the centre too.", "Densities of states are of both spins, and are converged to about 5%, except beside narrow peaks and in dips. Those at the Fermi level are averaged over about 0.1 eV, so beside a steep edge they take in its tail.", "The rest of the states lies in shells that aren't named, such as most elements' outer s, or in no orbital, as between the atoms. Most metals' empty p shells aren't projected on, so their neighbours' counts and shares take in part of that weight.", "The empty d shell of Ca is projected on for the shares, and not for the counts.", "The d shell of Ca is wide enough to take in part of the neighbours' states, so its weight at the Fermi level can be too high.", "These states are calculated without spin–orbit coupling, which would split Ir 5d."], "structure": {"cell": {"a": 9.303, "b": 8.406, "c": 6.909, "beta": 103.42}, "sites": [["Ca", "4e", 0, 0.1196, 0.25], ["Ca", "8f", 0.1776, 0.4337, 0.9841], ["Ir", "8f", 0.1728, 0.2258, 0.6359], ["B", "4e", 0, 0.7889, 0.25]], "relaxed_in": "r²SCAN", "starting_structure": "a guess, made by putting other elements into another crystal's structure, and relaxing or resizing it with learned potentials"}, "values": {"filled_shells": {"Ir 5d": {"electrons_per_atom": 8.4, "centre_eV": -2.52, "lower_mark_eV": -4.2, "upper_mark_eV": -1.4}, "B 2p": {"electrons_per_atom": 2.6, "centre_eV": -3.39, "lower_mark_eV": -5.0, "upper_mark_eV": -1.0}}, "states_at_the_fermi_level_per_eV_per_atom": 0.41, "mean_states_per_eV_per_atom_in_ranges_from_the_fermi_level": {"−1.5 to 0 eV": 0.4, "−0.3 to 0 eV": 0.38, "0 to 0.3 eV": 0.52, "0 to 1.5 eV": 0.5}, "shares_at_the_fermi_level_percent": {"Ca 3d": 29, "Ir 5d": 22, "B 2p": 16, "the rest": 33}, "states_at_the_fermi_level_per_eV_per_atom_of_its_element": {"Ca 3d": 0.24, "Ir 5d": 0.27, "B 2p": 0.39}}, "ground_state": {"method": "r²SCAN", "program": "our DFT code", "energy_above_hull_meV_per_atom": 15, "magnetic_order": "none"}, "notes_on_the_results": {"notes": ["Within 1.5 eV of the Fermi level the density of states, per eV and atom and averaged over about 0.1 eV, is highest (0.68) at the upper end of that range. Within 1.5 eV of the Fermi level it is lowest (0.28) at −0.35 eV."]}, "run_times": {"this_property": ["Our DFT code, r²SCAN single point with density of states, 2 runs (12 atoms, 6×6×6 k-mesh, 1,210-point k-mesh for the density of states): 43 to 44 s each on 16 vCPUs (AMD EPYC).", "Of these, the runs added for the analysis of the shells (methods run: r²SCAN) used 12 vCPU-minutes.", "Of these, the runs added for the analysis of the Fermi level (methods run: r²SCAN) used 11 vCPU-minutes.", "A calculation may also rest on runs that weren't added for it."]}}